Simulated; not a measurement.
{"formula": "SrB2O2(OH)4", "space_group": "C2/c", "property": "effective masses", "method": {"name": "r²SCAN without spin–orbit coupling or phonons, as the bare bands' conductivity masses, averaged over each edge's carriers at 300 K", "program": "The DFT code and BoltzTraP2 26.3.1", "known_error": "We have no test on bands as narrow as its holes', whose masses depend strongly on the functional, and whose real carriers often hop as small polarons, while in our tests the electrons' masses of 12 semiconductors were 8% off HSE06's."}, "notes": ["A carrier's mass is the harmonic mean over directions.", "The distance to the next band is the least at one k-point, among the states within 0.1 eV of the edge.", "Coordinates of k are in the reciprocal axes of the conventional cell.", "The remaining notes are on the crystal's structure and ground state.", "The gap in r²SCAN is typically 20 to 30% too narrow, by our tests."], "values": {"electron_mass_mₑ": 0.56, "electron_masses_by_direction_mₑ": {"at 15° from a": 0.53, "along b": 0.56, "at 15° from the normal to the ab plane": 0.59}, "electron_density_of_states_mass_mₑ": 0.55, "effective_density_of_conduction_states_at_300_K_per_cm3": 1e+19, "conduction_bottom_at": "Γ", "distance_to_the_next_conduction_band_eV": 1.58, "hole_mass_mₑ": 4.2, "hole_masses_by_direction_mₑ": {"along c": 2.5, "along b": 4.2, "along a": 14}, "hole_density_of_states_mass_mₑ": 7.8, "effective_density_of_valence_states_at_300_K_per_cm3": 5.5e+20, "valence_top_at": "near k = (0.1, 0, 0.45)", "distance_to_the_next_valence_band_eV": 0.0}, "structure": {"cell": {"a": 10.483, "b": 9.872, "c": 4.468, "beta": 90.76}, "sites": [["Sr", "4e", 0, 0.2084, 0.25], ["H", "8f", 0.1204, 0.476, 0.1185], ["H", "8f", 0.2053, 0.2729, 0.767], ["B", "8f", 0.2114, 0.0663, 0.6902], ["O", "8f", 0.146, 0.4199, 0.2898], ["O", "8f", 0.1481, 0.1965, 0.7808], ["O", "8f", 0.1707, 0.0435, 0.3811]], "relaxed_in": "r²SCAN", "starting_structure": "a guess, made by putting other elements into another crystal's structure, and relaxing or resizing it with learned potentials"}, "ground_state": {"method": "r²SCAN", "program": "dft", "energy_above_hull_meV_per_atom": 0, "magnetic_order": "none"}, "run_times": {"this_property": ["r²SCAN single point with band energies, 5 runs (26 atoms, 40 k-points): from 6 s (bands at 76 k-points) to 19 s (bands at 320 k-points) on 16 vCPUs (Intel Xeon), summing to 75 s.", "r²SCAN single point with band energies (26 atoms, 40 k-points, bands at 1 k-point): 8 s on 4 vCPUs (Intel Xeon).", "BoltzTraP2, band interpolation and Boltzmann transport (26 atoms, 7 bands, 596 irreducible k-points): 5 s on 4 vCPUs (AMD EPYC).", "Together these used 21 vCPU-minutes."]}}